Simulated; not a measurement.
{"formula": "VPd5Au2", "space_group": "I4/mmm", "property": "magnetic ground state among collinear orders", "method": {"name": "r²SCAN", "program": "dft", "known_error": "On metals of V to Ni other than oxides and halides in our tests, it told rightly whether a magnet has a net moment or is an antiferromagnet in 82 of 96, made strong magnets' net moments 14% too large on average, and gave moments to 13 of 22 that have no magnetic order. Its competing phases and elements may have used any of our builds. Put on one zero, their energies agreed within 0.13 meV per atom in nine of ten, but about one magnetic run in fifty ended in another state."}, "notes": ["The moments are spins alone, and a site's is that within a sphere whose radius is about 0.4 of its atom's shortest bond.", "The values with spin–orbit coupling rest on a further run, with no atom moved and the spins started along c. All the others leave it out.", "Plain r²SCAN's moments in the antiferromagnetic metals that we tested were about right where the measured ones are large, but 1 to 2 μB too high where those are about 2 μB or less. Plain r²SCAN also gives moments, small or large, to many metals that have no magnetic order."], "caution": "Some of these results are doubtful; see the notes after them.", "structure": {"cell": {"a": 3.97, "c": 15.606}, "sites": [["V", "2a", 0, 0, 0], ["Pd", "2b", 0, 0, 0.5], ["Pd", "8g", 0, 0.5, 0.1173], ["Au", "4e", 0, 0, 0.2513]], "relaxed_in": "r²SCAN", "starting_structure": "a guess, made by putting other elements into another crystal's structure, and relaxing or resizing it with learned potentials"}, "values": {"magnetic_order": "antiferromagnetic", "kind_of_order_is_decided_in_this_method": true, "net_moment_μB_per_formula_unit": 0.0, "site_moments_μB": {"V": [1.52, -1.52]}, "with_spin_orbit": {"sizes_of_spin_moments_μB": {"V": 1.51}}, "without_it_on_the_same_k_points": {"sizes_of_spin_moments_μB": {"V": 1.51}}, "list_of_orders": [{"order": "the ground state's order (spins opposed in all of the V–V pairs at 3.98 Å and half at 8.27 Å)", "energy_meV_per_magnetic_atom": -25}, {"order": "parallel spins", "energy_meV_per_magnetic_atom": 0}, {"order": "spins opposed in none of the V–V pairs at 3.98 Å and all at 8.27 Å", "energy_meV_per_magnetic_atom": 27}, {"order": "spins opposed in half of the V–V pairs at 3.98 Å and half at 8.27 Å", "energy_meV_per_magnetic_atom": 36}]}, "ground_state": {"method": "r²SCAN", "program": "dft", "energy_above_hull_meV_per_atom": 0}, "notes_on_the_results": {"notes": ["By their coarse meshes of k-points, the list's energies can be several meV off.", "Spins are opposed in all of the V–V pairs at 3.97 Å and in none at 5.61 Å. The spins form alternating (110) layers, 2.8 Å apart.", "This is the lowest state found from five collinear starts. The list's distances and energies, per V, are from rougher runs with fewer k-points, on the structure relaxed from parallel spins. With the two compared states relaxed and with the full k-points, this state lies 27 meV per V below parallel spins. The list leaves out the state without moments, which lies at +132."]}}